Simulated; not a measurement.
{"property": "segregation of a dopant, solute or vacancy to a planar fault", "host": "GaN", "host_structure": "wurtzite", "fault": "I2 stacking fault on (0 0 0 1)", "guest": "interstitial Li, at a charge of +1", "series": ["Interstitials at the I2 stacking fault on (0 0 0 1) in wurtzite GaN"], "definition": "A segregation energy is that of the cell with the guest at a site, less that with it at the reference, 11.9 Å from the fault's middle. A negative one means that the fault binds the guest. The cell has a uniform background of opposite charge, and no free carriers. The record is for this charge alone, which needn't be the stable one. The fault is polar: in r²SCAN an electron's potential energy steps by −0.191 eV across it, as the height rises towards the cation face. So a positive guest lies 0.191 eV higher anywhere above the fault, until free carriers screen the step. Its energies are shifted to count from the crystal on the other side, with the repeated cell's own field taken out. Every method takes r²SCAN's step, so they agree more than they otherwise would.", "method": "r²SCAN, with plane waves and PAW, in a fixed periodic cell of 240 sites, in which the faults lie 26 Å apart and the guest 11.0 Å from its images. The learned potential PET-MAD, which knows no charge, relaxed 32 starts, in the empty spheres and bonds near the fault and far from it. r²SCAN relaxed every atom from 19 starts, among them the potential's lowest forms, shaken and without symmetry. The plane waves faded out smoothly about a cutoff of 510 eV, with Gaussian smearing of 0.01 eV, and energies are taken to zero width. The k-mesh was 2×2×1, shifted off Γ. The DFT code's search for lower electronic states ran on each final structure, and included magnetic ones. HSE06 and PBEsol repeated the main sites as single points on r²SCAN's structures, at 480 and 480 eV. The structures were scaled by 1.000 for PBEsol, which brings the pure host to that functional's own volume. There is no spin–orbit coupling, and no vibration or temperature. Neighbours are listed out to 2.37 Å, or to 1.22 times the nearest one's distance if that is more.", "known_errors": "No segregation energy has been checked against a measurement. Wider or longer cells moved ten guests' energies by 0.003 eV (3%) on average, and at most by 0.019. A search with about three times the starts, and harder shakes, changed one of 32 cases drawn at random by over 0.01 eV: an interstitial H, by 0.08. None of those guests had a lone pair.", "segregation_energy_on_the_lowest_site_found_in_the_fault's_own_layers_eV": {"r2SCAN": -0.251, "HSE06": -0.278, "PBEsol": -0.21}, "agreement": "The methods agree on the sign. They span 0.068, or 28% of their mean size.", "sites": [{"height_ang": 0.97, "segregation_energy_eV": {"r2SCAN": 1.156}, "r2SCAN": {"neighbours_ang": "4 Ga at 2.135, 3 N at 2.200, 3 N at 2.208", "bader_charge_e": 0.85, "gap_on_a_mesh_that_misses_the_band_edges_eV": 2.76}}, {"height_ang": -0.98, "segregation_energy_eV": {"r2SCAN": -0.251, "HSE06": -0.278, "PBEsol": -0.21}, "r2SCAN": {"neighbours_ang": "1 N at 1.908, 3 N at 1.914, 6 Ga at 2.360", "bader_charge_e": 0.84, "gap_on_a_mesh_that_misses_the_band_edges_eV": 2.8}}, {"height_ang": 1.62, "segregation_energy_eV": {"r2SCAN": -0.165}, "r2SCAN": {"neighbours_ang": "4 N at 1.913, 6 Ga at 2.359", "bader_charge_e": 0.84, "gap_on_a_mesh_that_misses_the_band_edges_eV": 2.76}}, {"height_ang": -1.63, "segregation_energy_eV": {"r2SCAN": 1.068}, "r2SCAN": {"neighbours_ang": "4 Ga at 2.135, 3 N at 2.199, 3 N at 2.207", "bader_charge_e": 0.85, "gap_on_a_mesh_that_misses_the_band_edges_eV": 2.8}}, {"height_ang": -3.66, "segregation_energy_eV": {"r2SCAN": 0.011}, "r2SCAN": {"neighbours_ang": "3 N at 1.944, 3 Ga at 2.322", "bader_charge_e": 0.85, "gap_on_a_mesh_that_misses_the_band_edges_eV": 2.86}}, {"height_ang": 4.12, "segregation_energy_eV": {"r2SCAN": 0.196}, "r2SCAN": {"neighbours_ang": "3 N at 1.942, 3 Ga at 2.322", "bader_charge_e": 0.85, "gap_on_a_mesh_that_misses_the_band_edges_eV": 2.75}}, {"height_ang": -11.44, "segregation_energy_eV": {"r2SCAN": 0.0}, "r2SCAN": {"neighbours_ang": "3 N at 1.943, 3 Ga at 2.323", "bader_charge_e": 0.85, "gap_on_a_mesh_that_misses_the_band_edges_eV": 2.91}}, {"height_ang": 11.9, "role": "the reference", "stands_at_eV": 0.191, "r2SCAN": {"neighbours_ang": "3 N at 1.942, 3 Ga at 2.324", "bader_charge_e": 0.85, "gap_on_a_mesh_that_misses_the_band_edges_eV": 2.85}}], "clean_fault_r2SCAN": {"energy_mJ_per_m2": 52.3, "expansion_along_the_normal_ang": 0.009, "volume_for_each_site_ang3": 11.38}, "perfect_crystal_r2SCAN": {"space_group": "P6_3mc (186)", "unstrained_cell_to_which_the_indices_refer": {"a_ang": 3.184, "b_ang": 3.184, "c_ang": 5.184, "alpha": 90.0, "beta": 90.0, "gamma": 120.0}, "bulk_modulus_at_fixed_shape_and_sites_GPa": 197, "unstrained_gap_eV": 2.37}, "structures_r2SCAN": {"about": "The atoms are those nearest the guest, in Å from it, with z along the fault's normal.", "cell_ang": [[9.551, -5.514, 0.0], [0.0, 11.029, 0.0], [-1.592, -0.919, 25.93]], "at_a_height_of_-0.98_ang": ["Li 0.000 0.000 0.000", "N 0.000 0.000 -1.908", "N -1.562 0.902 0.640", "N 0.000 -1.804 0.640", "N 1.562 0.902 0.640", "Ga -1.668 -0.963 1.360", "Ga 0.000 1.926 1.361", "Ga 1.668 -0.963 1.361", "Ga -1.665 0.961 -1.371", "Ga 0.000 -1.922 -1.371", "Ga 1.665 0.961 -1.371"], "at_the_reference": ["Li 0.000 0.000 0.000", "N 0.000 -1.803 0.719", "N 1.562 0.902 0.719", "N -1.562 0.902 0.719", "Ga 0.000 -1.933 -1.289", "Ga 1.674 0.967 -1.289", "Ga -1.674 0.967 -1.289", "Ga -1.659 -0.957 1.441", "Ga 0.000 1.916 1.441", "Ga 1.659 -0.957 1.441", "N -1.578 -0.911 -1.840", "N 1.578 -0.911 -1.840", "N 0.000 1.823 -1.840"]}, "run_times": ["r²SCAN relaxation of the perfect crystal, in the DFT code (4 atoms): 12 s on 8 vCPUs (AMD EPYC).", "r²SCAN relaxation of a fault, with single points of it and of the perfect crystal, in the DFT code, 2 runs (20 to 40 atoms): 42 to 134 s each on 16 vCPUs (AMD EPYC).", "a search of a guest's sites and forms on the learned potential PET-MAD (240 atoms): 248 s on 16 vCPUs (AMD EPYC).", "r²SCAN runs of the wide cell without a guest, in the DFT code, 2 runs (240 atoms): 70 to 125 s each on 16 vCPUs (AMD EPYC, Intel Xeon).", "r²SCAN relaxation and single point of a guest at one site, in the DFT code, 19 runs (241 atoms): 326 to 1,247 s each on 16 vCPUs (AMD EPYC, Intel Xeon).", "HSE06 single points on r²SCAN's structures, in the DFT code (241 atoms): 3,604 s on 32 vCPUs (AMD EPYC 9755).", "PBEsol search for the perfect crystal's volume, in the DFT code (4 atoms): 4 s on 8 vCPUs (AMD EPYC).", "PBEsol single points on r²SCAN's structures, in the DFT code, 2 runs (241 atoms): 195 to 206 s each on 16 vCPUs (AMD EPYC, Intel Xeon)."]}